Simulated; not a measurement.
{"series": "Adsorption of EtOH on amorphous HfO₂", "what_changes": "how the surface is ended", "about": "These values are gathered from the members' own records, and the series may have further members that aren't given here. A pair of members is compared in the methods that have both. The methods disagree on it if two put it in opposite orders, each by more than any stated margin, and it's otherwise too close to tell if one is within that margin. Signs are counted likewise. A percentage is null where the mean size is within the margin. Agreement between methods doesn't show that they're right.", "quantities": [{"quantity": "adsorption energy, in eV", "methods_and_checks": ["Plane-wave PAW DFT, with one adsorbate in a periodic slab's cell. A learned potential proposed the poses, r²SCAN+rVV10 relaxed the best, and the other functionals took its lowest structure, which they relaxed again on metals and left as it was elsewhere, so another form may be lower in them. Each value is for the lowest structure found in which the adsorbate stays whole, counted from the clean slab and the free adsorbate, and is negative for binding. A member that reacted in every start, or in effect in its lowest structure, is missing. Reactions weren't searched for and no barrier was calculated, so a member with no remark on a lower product may be only metastable too. Members can also differ in their cell, as each one's coverage shows, and unlike surfaces in their slab's thickness and in how fully they're ended."], "members": [{"member": "bare amorphous HfO₂", "note": "0.8 per nm²; O bonded to the surface's Hf at 2.14 Å, hydrogen-bonded; the search also met a lower product of a reaction, at -2.11 eV in r²SCAN+rVV10; its class is unchecked against measurements", "r²SCAN+rVV10": -2.0, "rev-vdW-DF2": -1.77, "RPBE-D3": -1.61, "HSE06-D3": -1.97, "ωB97M-V": -1.97}, {"member": "amorphous HfO₂ with 6.7 F per nm²", "note": "0.8 per nm²; O bonded to the surface's Hf at 2.20 Å, hydrogen-bonded, with 1 Hf–F bond of the slab opened, reaching below the outermost atoms; counted from a metastable form of the clean slab; its class is unchecked against measurements", "r²SCAN+rVV10": -1.61, "rev-vdW-DF2": -1.41, "RPBE-D3": -1.31, "HSE06-D3": -1.57, "ωB97M-V": -1.56}, {"member": "amorphous HfO₂ with 6.7 OH per nm²", "note": "0.8 per nm²; O bonded to the surface's Hf at 2.40 Å, reaching below the outermost atoms; its class is unchecked against measurements", "r²SCAN+rVV10": -1.13, "rev-vdW-DF2": -0.95, "RPBE-D3": -0.94, "HSE06-D3": -1.1, "ωB97M-V": -1.17}], "agreement": {"margin": 0.05, "all methods": {"on_each_member's_sign": {"agree": 3, "disagree": 0}, "on_each_pair's_order": {"agree": 3, "disagree": 0}}, "rev-vdW-DF2 against r²SCAN+rVV10": {"on_each_member's_sign": {"agree": 3, "disagree": 0}, "on_each_pair's_order": {"agree": 3, "disagree": 0}, "mean_difference": 0.203, "mean_absolute_difference_as_percent_of_the_mean_size": 12.9, "mean_absolute_difference_in_changes_between_members_as_percent_of_their_mean_size": 5.7}, "RPBE-D3 against r²SCAN+rVV10": {"on_each_member's_sign": {"agree": 3, "disagree": 0}, "on_each_pair's_order": {"agree": 3, "disagree": 0}, "mean_difference": 0.293, "mean_absolute_difference_as_percent_of_the_mean_size": 18.6, "mean_absolute_difference_in_changes_between_members_as_percent_of_their_mean_size": 23.0}, "HSE06-D3 against r²SCAN+rVV10": {"on_each_member's_sign": {"agree": 3, "disagree": 0}, "on_each_pair's_order": {"agree": 3, "disagree": 0}, "mean_difference": 0.0333, "mean_absolute_difference_as_percent_of_the_mean_size": 2.1, "mean_absolute_difference_in_changes_between_members_as_percent_of_their_mean_size": 1.1}, "ωB97M-V against r²SCAN+rVV10": {"on_each_member's_sign": {"agree": 3, "disagree": 0}, "on_each_pair's_order": {"agree": 3, "disagree": 0}, "mean_difference": 0.0133, "mean_absolute_difference_as_percent_of_the_mean_size": 2.5, "mean_absolute_difference_in_changes_between_members_as_percent_of_their_mean_size": 10.3}}}]}